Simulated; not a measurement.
{"material": "amorphous Si₁₉Ga₁₄Ge₇Se₆₀", "family": "chalcogenide glasses", "design": {"Ge": 7, "As": 0, "Sb": 0, "Si": 19, "Ga": 14, "chalcogens": {"Se": 100}}, "nominal_atomic_percent": {"Si": 19, "Ga": 14, "Ge": 7, "Se": 60.0}, "method": "One small cell of this glass, which a learned potential quenched from the melt. r²SCAN-D3 in the DFT code relaxed the atoms without spin, in a cell whose volume the potential had set, and HSE06 was run on the result. A gap lies between a cell's highest filled and lowest empty levels at Γ. The gap without tail states leaves about four orbitals per hundred atoms out of each band. The formation energy is from the elements' crystals, with no correction. The quench is many orders of magnitude faster than any real melt's, and the glass has no hydrogen or pores, so a deposited film may be denser or lighter. This composition may crystallise or unmix when it is really melted. In tests r²SCAN-D3 lowered the potential's resting cells by 20 to 75 meV/atom, so the potential's structures are approximate.", "check_against_measurements": "None of these values has been checked against measurements.", "atoms_in_the_cell": {"Ga": 12, "Ge": 6, "Se": 49, "Si": 15}, "shows_crystalline_order": false, "formation_energy_ev_per_atom": -0.41, "r2scan_gap_ev": 1.442, "r2scan_gap_without_tail_states_ev": 2.149, "hse06_gap_ev": 1.86, "hse06_gap_without_tail_states_ev": 2.653, "relaxation": {"converged": true, "steps": 16, "energy_change_ev": -4.18, "largest_force_left_ev_per_angstrom": 0.051}, "structure_from_the_learned_potential": {"cubic_cell_side_angstrom": 13.379, "positions_angstrom": {"Ga": [[2.717, 4.898, 0.826], [6.686, 12.743, 0.538], [3.104, 11.229, 5.669], [5.547, 4.592, 7.659], [5.703, 7.594, 9.734], [6.052, 0.688, 6.659], [11.138, 9.048, 11.199], [5.582, 1.706, 10.185], [1.215, 2.32, 1.859], [12.821, 9.66, 7.983], [0.276, 13.236, 8.684], [2.047, 7.945, 5.953]], "Ge": [[4.499, 4.672, 10.867], [8.677, 0.325, 8.599], [1.467, 9.43, 9.401], [9.306, 2.485, 12.572], [9.871, 2.117, 10.029], [10.038, 11.391, 8.8]], "Se": [[8.535, 4.769, 12.274], [10.377, 11.632, 1.135], [9.713, 8.099, 12.847], [12.43, 1.68, 9.93], [0.797, 4.802, 2.34], [12.37, 2.07, 0.926], [9.578, 11.318, 5.045], [12.99, 11.752, 3.934], [7.834, 0.039, 2.528], [2.742, 2.592, 13.242], [6.788, 3.662, 9.482], [0.468, 5.154, 9.049], [6.498, 5.622, 5.765], [12.354, 5.282, 12.274], [7.531, 10.894, 12.68], [7.583, 9.591, 2.716], [0.098, 8.832, 11.824], [10.541, 5.309, 1.92], [5.236, 2.512, 2.727], [12.969, 8.331, 5.836], [3.228, 9.498, 7.419], [12.74, 8.773, 2.103], [11.065, 11.581, 11.213], [7.863, 7.056, 8.902], [6.46, 1.581, 12.594], [1.974, 1.125, 3.78], [9.423, 7.644, 5.498], [8.357, 1.225, 6.43], [5.088, 12.542, 4.86], [6.457, 9.408, 6.307], [6.169, 13.107, 8.954], [3.203, 2.352, 9.988], [0.502, 12.04, 0.369], [4.01, 9.623, 0.261], [10.795, 8.646, 8.872], [4.591, 2.705, 6.366], [4.45, 6.15, 1.881], [2.007, 0.34, 7.094], [2.455, 5.594, 5.618], [2.552, 9.369, 3.911], [3.985, 6.108, 8.827], [2.49, 6.387, 12.274], [12.86, 3.229, 6.317], [1.527, 11.827, 10.333], [6.268, 7.245, 12.232], [12.039, 11.955, 7.38], [4.19, 12.831, 1.212], [10.157, 4.179, 8.791], [5.216, 9.904, 10.027]], "Si": [[8.89, 11.459, 2.877], [2.763, 2.403, 7.734], [12.354, 4.326, 0.982], [10.313, 5.922, 13.108], [13.262, 11.102, 11.777], [0.269, 9.59, 4.007], [4.663, 1.685, 0.706], [7.502, 7.399, 6.697], [5.76, 9.572, 12.183], [4.247, 7.373, 0.001], [12.299, 3.527, 8.518], [12.444, 11.021, 1.848], [1.378, 4.257, 7.132], [8.246, 9.484, 4.883], [4.107, 0.611, 3.274]]}}, "structure_relaxed_by_dft": {"cubic_cell_side_angstrom": 13.379, "positions_angstrom": {"Ga": [[2.283, 5.063, 0.8], [6.564, 12.985, 0.433], [2.7, 11.171, 5.37], [5.774, 4.665, 7.563], [5.634, 7.7, 9.657], [6.324, 0.869, 6.301], [11.101, 8.768, 11.154], [5.971, 1.554, 9.91], [0.943, 2.531, 2.397], [13.071, 9.393, 8.115], [0.335, 13.15, 8.81], [2.034, 7.657, 5.874]], "Ge": [[4.698, 4.521, 11.11], [9.07, 0.512, 8.087], [1.785, 9.063, 9.467], [9.346, 2.466, 12.335], [9.257, 2.48, 9.756], [10.237, 11.115, 8.721]], "Se": [[8.268, 4.702, 12.483], [10.564, 12.023, 1.238], [9.631, 8.051, 12.875], [12.563, 1.543, 9.977], [0.617, 5.105, 2.588], [11.984, 2.188, 2.121], [9.519, 11.648, 4.947], [13.245, 11.486, 3.924], [7.846, 0.332, 2.287], [2.068, 2.722, 0.258], [7.005, 3.689, 9.444], [0.592, 5.032, 9.107], [6.545, 5.787, 5.675], [12.011, 4.859, 12.656], [7.273, 10.962, 12.753], [7.73, 9.785, 2.596], [13.344, 8.63, 11.975], [10.209, 5.529, 2.205], [5.159, 2.891, 2.759], [12.993, 8.087, 5.868], [3.175, 9.15, 7.323], [12.312, 8.641, 2.134], [11.033, 11.364, 11.207], [7.827, 7.3, 8.871], [7.059, 1.276, 12.068], [2.051, 1.118, 3.938], [9.433, 7.876, 5.482], [8.467, 1.773, 6.056], [5.189, 12.821, 4.661], [6.481, 9.616, 6.154], [6.554, 13.119, 8.472], [3.624, 2.295, 10.198], [0.516, 11.85, 0.368], [3.751, 9.533, 0.187], [10.916, 8.419, 8.808], [4.693, 2.74, 6.441], [4.315, 5.992, 1.7], [2.351, 0.196, 7.528], [2.602, 5.324, 5.723], [2.395, 8.659, 3.665], [4.156, 5.873, 8.998], [2.477, 6.201, 12.04], [13.02, 2.979, 6.426], [1.516, 11.595, 10.363], [6.167, 7.413, 12.184], [12.317, 11.728, 7.419], [4.179, 0.006, 0.984], [10.437, 4.386, 8.851], [5.067, 9.993, 9.947]], "Si": [[8.887, 11.75, 2.748], [2.965, 2.327, 7.914], [12.019, 4.367, 1.529], [10.015, 5.844, 13.293], [13.243, 10.866, 11.8], [0.215, 9.22, 3.925], [4.534, 2.467, 0.471], [7.486, 7.603, 6.65], [5.532, 9.692, 12.132], [4.086, 7.29, 13.263], [12.422, 3.383, 8.599], [12.42, 10.911, 1.871], [1.481, 4.083, 7.243], [8.308, 9.73, 4.797], [4.195, 0.912, 3.198]]}}, "run_times": ["a learned potential's quench at 0.5 K/ps in LAMMPS, 4 melts to a run, 4 runs (400 atoms): 5,948 to 6,018 s each on 4 vCPUs (AMD EPYC).", "a learned potential's quench of 6 small cells in LAMMPS (82 atoms): 525 s on 4 vCPUs (AMD EPYC).", "r²SCAN-D3 relaxation, 6 runs (76 to 82 atoms): 85 to 558 s each on 16 vCPUs (AMD EPYC).", "r²SCAN-D3 single point, 6 runs (76 to 82 atoms): 11 to 19 s each on 16 vCPUs (AMD EPYC, Intel Xeon).", "HSE06 single point, 6 runs (76 to 82 atoms): 27 to 45 s each on 16 vCPUs (AMD EPYC, Intel Xeon)."]}